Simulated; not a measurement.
{"material": "P4₁32 Ta₃Al₂C(110) on Fm-3m Mg₂Sn(110)", "family": "metals on semiconductors and insulators", "design": {"substrate": "Mg2Sn", "film": "Ta3Al2C", "fit": 1}, "method": "One abrupt interface between two stoichiometric slabs in vacuum, at 0 K, with the film strained to the substrate. Indices are on the axes of each space group's standard setting. Each crystal was relaxed beforehand in r²SCAN+rVV10 in VASP. The learned potential PET-MAD ranked its faces and endings, and with D3 chose the arrangement, and but for magnetic metals and some other magnets set the film's thinning and inner displacements and each slab's far face, which DFT holds as they are. r²SCAN+rVV10 in our DFT code (PAW, 480 eV, dipole correction) relaxed up to 6 Å on each side of the interface, and the same atoms of each slab alone, for up to three pairs of endings. The values are those of the pair with the highest work of separation less the cost of its two cuts, which is the potential's less what the bare slabs gain in DFT. Band edges are those of the unstrained bulk crystals in HSE06, plus any spin–orbit shift from r²SCAN in VASP, lined up by the atoms' potentials in each slab's middle, and followed to the interface along any field there.", "check_against_measurements": {"summary": "The barriers were compared with published measurements on 249 pairs, whatever face was measured and with a pair's two barriers related by its measured gap, and were 0.45 eV off for electrons and 0.53 for holes (root mean square), with the largest misses on wide gaps. Their differences between two substrates under one metal beat predicting none, though for electrons only narrowly without the gaps of over 5 eV, but those between two metals on one substrate didn't: they were 0.44 eV off against 0.38, though 70% of those measured at 0.2 eV or more had the right sign. The works were compared with those of 62 pairs, mostly from liquid drops on ceramics or glass and then raised by 28% (the median by which the solid metals' calculated surface energies exceed their liquids' measured surface tensions), and were 0.76 J/m² too high on average, most of all on nitrides, SiC and diamond, and their differences were worse than predicting none (1.04 against 0.54 J/m²). The dipole is unchecked. Where two metals' barriers were calculated to differ by 0.65 eV or more, the measured difference was typically a third of that, so a ranking of metals is the calculation's, and may not hold in real contacts. The 25 electron barriers that were calculated at 0.6 eV or less, with 1.5 eV or more for holes, were 0.5 eV too low on average. About a fifth of the library was added after this comparison: most of its magnets, ordered alloys and semimetals, every crystal of over 24 atoms, and those with Pr, Nd or a noble gas. Eleven electron barriers with those metals, seven of them Cr's, were then 0.77 eV off, or 0.43 without Cr on BN, which was 2.2 eV too low. Three more were stopped unfinished.", "properties": {"electron barrier": {"bar": "missed, with an error in a change of substrate of 0.63 eV, against a bar of 0.40 and 1.31 for predicting no change", "least_change_taken_as_resolved": "0.65 eV"}, "hole barrier": {"bar": "missed, with an error in a change of substrate of 0.80 eV, against a bar of 0.40 and 1.71 for predicting no change", "least_change_taken_as_resolved": "0.8 eV"}}, "failed": {"a barrier's change between two metals on one substrate": "an error of 0.44 eV, against a bar of 0.40 and 0.38 for predicting no change", "work of separation": "an error in a change of 1.04 J/m², against a bar of 0.45 and 0.54 for predicting no change"}}, "known_limit": "Against measurements of liquid metals on crystals with a gap, this method's works of separation did worse than predicting no change. They are those of ideal, clean faces, and can be many times the measured ones, above all on diamond, SiC and nitrides. Our DFT code often warns that a k-mesh, which is shifted off Γ, lacks the crystal's symmetry. For 107 bulk crystals with that warning, the HSE06 gaps were within 0.1 eV of VASP's. Its effect on the slabs is untested.", "warnings": ["Nothing tests how far the two crystals would react in time, or whether this interface could be grown. Other faces, endings or oxygen contents can give very different values."], "caution": "Some of these results are doubtful; see the notes after them.", "substrate": {"formula": "Mg2Sn", "space_group": "Fm-3m", "lattice_lengths_A": [6.737, 6.737, 6.737], "face": "(110)", "cells_in_the_ending": 1, "outer_planes_before_relaxing": "Mg₂Sn, Mg₂Sn at 2.4 Å", "on_the_relaxed_bare_face": "each element's outermost atom lies at a depth of 0.0 Å for Sn and 0.3 Å for Mg", "hse06_gap_eV": 0.04, "r2scan_rvv10_gap_without_spin_orbit_coupling_eV": 0.2, "spin_orbit_coupling_included": true, "bare_ionisation_energy_eV": 3.9, "bare_electron_affinity_eV": 3.86}, "film": {"formula": "Ta3Al2C", "space_group": "P4_132", "lattice_lengths_A": [7.043, 7.043, 7.043], "face": "(110)", "cells_in_the_ending": 1, "outer_planes_before_relaxing": "Ta₂Al₂, Ta₂Al₂ at 1.0 Å, Al₂C at 1.8 Å, Ta₂ at 2.2 Å", "on_the_relaxed_bare_face": "each element's outermost atom lies at a depth of 0.0 Å for Al, 0.3 Å for Ta and 1.8 Å for C", "note": "The lattice lengths are the unstrained crystal's, and the bare levels the strained film's.", "bare_work_function_eV": 4.06}, "fit": "1 cell of Ta₃Al₂C(110) on 2 of Mg₂Sn(110), with [001] along [001], in 64.2 Å² and 132 atoms; the film is strained by −4.3% and −4.3% in the plane and +2.9% along its normal", "values": {"electron_barrier_eV": 0.22, "hole_barrier_eV": -0.18, "work_of_separation_J_per_m2": 2.1, "shortest_distance_across_A": 2.73, "interface_dipole_eV": -0.01}, "standard_errors": {"work_of_separation_J_per_m2": 0.07, "electron_barrier_eV": 0.24, "hole_barrier_eV": 0.24, "interface_dipole_eV": 0.3, "shortest_distance_across_A": 0.29}, "definitions": {"electron_barrier_eV": "The substrate's conduction edge less the Fermi level.", "hole_barrier_eV": "The Fermi level less the substrate's valence edge.", "work_of_separation_J_per_m2": "The energy to part the interface into two relaxed slabs, with the film still strained.", "shortest_distance_across_A": "The shortest distance between an atom of the substrate and one of the film.", "interface_dipole_eV": "How far joining raises the film's levels against the substrate's, from where a common vacuum level puts them.", "standard_errors": "Rough allowances for tied endings, a field in a slab, charge in r²SCAN's bands or a semimetal's gap on the k-mesh. They aren't statistical, and leave out the method's own error."}, "search": ["the learned potential PET-MAD, with D3's dispersion, relaxed 30 placings of 3 pairs of endings, and has a work of separation of 2.23 J/m² for this one", "Mg₂Sn ends, before relaxing and in one cell of its face, in Mg₂Sn, Mg₂Sn at 2.4 Å", "Ta₃Al₂C ends, before relaxing and in one cell of its face, in Ta₂Al₂, Ta₂Al₂ at 1.0 Å, Al₂C at 1.8 Å, Ta₂ at 2.2 Å", "Ta₃Al₂C is chiral, and the search may have laid it in either hand"], "other_endings": ["in the same DFT with Ta₃Al₂C ending in Al₂C, Ta₂ at 0.4 Å, Ta at 0.8 Å, Ta₂C₂ at 1.2 Å, which ranks 0.16 J/m² behind: electron barrier −0.06 eV, hole barrier 0.10 eV, dipole +0.43 eV and work of separation 1.97 J/m², with a bare work function of 4.23 eV for Ta₃Al₂C and C–Mg nearest across (its joined cell's furthest atom, of Mg, moved 1.32 Å; less sure, for charge in r²SCAN's own bands, a negative barrier and a rearranged joined cell)", "in the same DFT with Ta₃Al₂C ending in Ta₂Al₂, Al₂C at 0.8 Å, Ta₂ at 1.2 Å, Ta at 1.6 Å, which ranks 0.16 J/m² behind: electron barrier −0.03 eV, hole barrier 0.07 eV, dipole +0.41 eV and work of separation 1.87 J/m², with a bare work function of 4.24 eV for Ta₃Al₂C and C–Mg nearest across (its joined cell's furthest atom, of Mg, moved 0.91 Å; less sure, for a negative barrier)", "another pair of endings ties with the first, in this ranking or in the potential's alone, so its values could have come first"], "bonding": "shortest distance across 2.73 Å (Al–Mg, the film's atom first); contacts within 1.17 times their covalent radii and 0.7 Å of both atoms' shortest: Al–Mg 6.2 per nm² at 2.73–2.87 Å, Ta–Sn 6.2 per nm² at 2.98–3.04 Å, Ta–Mg 12.5 per nm² at 3.00–3.33 Å", "structure": {"cell_A": [[0.0, 6.737, 0.0], [-9.528, 0.0, 0.0], [0.0, 0.0, 51.2]], "symbols": "Mg Mg Sn Mg Mg Sn Mg Mg Sn Mg Mg Sn Mg Mg Sn Mg Mg Sn Mg Mg Sn Mg Mg Sn Mg Mg Sn Mg Mg Sn Mg Mg Sn Mg Mg Sn Mg Mg Sn Mg Mg Sn Mg Mg Sn Mg Mg Sn Mg Mg Sn Mg Mg Sn Mg Mg Sn Mg Mg Sn Al Al C Ta Ta Ta Ta Ta C C Ta Ta Ta Al Al C Al Al Ta Ta Ta Ta Al Al Al Al C Ta Ta Ta Ta Ta C C Ta Ta Ta Al Al C Al Al Ta Ta Ta Ta Al Al Al Al C Ta Ta Ta Ta Ta C C Ta Ta Ta Al Al C Al Al Ta Ta Ta Ta Al Al", "substrate_atoms": 60, "positions_from_the_learned_potential_A": [[-4.76, 4.91, 6.92], [-4.76, 1.83, 6.92], [-2.38, 3.37, 6.64], [-2.38, 1.73, 9.1], [-2.38, 5.0, 9.1], [-4.77, 0.0, 9.13], [-4.76, 5.05, 11.53], [-4.76, 1.68, 11.53], [-2.38, 3.37, 11.53], [-2.38, 1.68, 13.91], [-2.38, 5.05, 13.91], [-4.76, 0.0, 13.91], [-4.76, 5.05, 16.29], [-4.76, 1.68, 16.29], [-2.38, 3.37, 16.29], [-2.38, 1.68, 18.67], [-2.38, 5.05, 18.67], [-4.76, 0.0, 18.67], [-4.76, 5.05, 21.06], [-4.76, 1.68, 21.06], [-2.38, 3.37, 21.06], [-2.38, 1.68, 23.44], [-2.38, 5.05, 23.44], [-4.76, 0.0, 23.44], [-4.83, 5.07, 25.89], [-4.69, 1.67, 25.88], [-2.4, 3.35, 25.77], [-1.96, 2.11, 28.61], [-2.45, 5.26, 27.87], [-4.77, 6.74, 28.35], [-9.53, 4.91, 6.92], [-9.53, 1.83, 6.92], [-7.14, 3.37, 6.64], [-7.15, 1.73, 9.1], [-7.14, 5.0, 9.1], [-0.0, 0.0, 9.13], [0.0, 5.05, 11.53], [0.0, 1.68, 11.53], [-7.15, 3.37, 11.53], [-7.15, 1.68, 13.91], [-7.15, 5.05, 13.91], [0.0, 0.0, 13.91], [0.0, 5.05, 16.29], [0.0, 1.68, 16.29], [-7.15, 3.37, 16.29], [-7.15, 1.68, 18.67], [-7.15, 5.05, 18.67], [0.0, 0.0, 18.67], [0.0, 5.05, 21.06], [0.0, 1.68, 21.06], [-7.15, 3.37, 21.06], [-7.15, 1.68, 23.44], [-7.15, 5.05, 23.44], [0.0, 0.0, 23.44], [-9.48, 5.04, 25.79], [-0.05, 1.7, 25.79], [-7.14, 3.38, 25.76], [-7.08, 1.47, 27.86], [-7.56, 4.62, 28.6], [-9.53, 6.73, 28.17], [-6.69, 2.12, 44.48], [-2.83, 4.6, 44.49], [-9.52, 6.72, 44.56], [-7.52, 6.25, 44.06], [-2.0, 0.47, 44.06], [-4.76, 6.73, 43.75], [-9.11, 1.63, 43.26], [-0.41, 5.09, 43.26], [-5.97, 5.0, 43.42], [-3.54, 1.73, 43.44], [-4.76, 3.36, 42.82], [-2.01, 2.81, 42.38], [-7.51, 3.9, 42.38], [-2.93, 5.39, 42.05], [-6.6, 1.32, 42.05], [-9.52, 3.36, 42.04], [-1.2, 0.36, 41.3], [-8.32, 6.35, 41.3], [-3.94, 1.13, 41.18], [-5.59, 5.59, 41.18], [-0.8, 4.5, 40.33], [-8.72, 2.22, 40.32], [-3.58, 3.73, 40.19], [-5.95, 2.98, 40.19], [-1.85, 2.04, 39.45], [-7.68, 4.68, 39.45], [-4.76, 6.73, 39.52], [-2.75, 6.2, 39.11], [-6.78, 0.52, 39.1], [-9.53, 6.73, 38.68], [-4.34, 1.67, 38.2], [-5.19, 5.04, 38.2], [-1.2, 5.05, 38.2], [-8.33, 1.68, 38.2], [-0.0, 3.36, 37.72], [-6.78, 2.83, 37.3], [-2.75, 3.89, 37.3], [-7.68, 5.41, 36.94], [-1.85, 1.31, 36.95], [-4.76, 3.36, 36.9], [-5.95, 0.37, 36.21], [-3.57, 6.35, 36.21], [-8.71, 1.14, 36.06], [-0.81, 5.58, 36.06], [-5.58, 4.5, 35.23], [-3.95, 2.22, 35.23], [-8.34, 3.74, 35.08], [-1.19, 2.98, 35.08], [-6.61, 2.04, 34.35], [-2.91, 4.68, 34.35], [-9.53, 6.73, 34.39], [-7.51, 6.2, 34.01], [-2.01, 0.52, 34.01], [-4.76, 6.73, 33.6], [-9.11, 1.69, 33.1], [-0.41, 5.03, 33.1], [-5.95, 5.05, 33.09], [-3.57, 1.67, 33.09], [-4.76, 3.36, 32.61], [-2.02, 2.81, 32.18], [-7.51, 3.9, 32.2], [-2.92, 5.41, 31.86], [-6.6, 1.3, 31.86], [-9.52, 3.36, 31.76], [-1.22, 0.38, 31.12], [-8.31, 6.34, 31.12], [-3.92, 1.07, 31.0], [-5.61, 5.66, 31.0], [-0.71, 4.54, 30.16], [-8.82, 2.19, 30.17], [-3.55, 3.78, 30.04], [-5.99, 2.94, 30.05]], "relaxed_positions_A": [[-4.76, 4.91, 6.92], [-4.76, 1.83, 6.92], [-2.38, 3.37, 6.64], [-2.38, 1.73, 9.1], [-2.38, 5.0, 9.1], [-4.77, 0.0, 9.13], [-4.76, 5.05, 11.53], [-4.76, 1.68, 11.53], [-2.38, 3.37, 11.53], [-2.38, 1.68, 13.91], [-2.38, 5.05, 13.91], [-4.76, 0.0, 13.91], [-4.76, 5.05, 16.29], [-4.76, 1.68, 16.29], [-2.38, 3.37, 16.29], [-2.38, 1.68, 18.67], [-2.38, 5.05, 18.67], [-4.76, 0.0, 18.67], [-4.76, 5.05, 21.06], [-4.76, 1.68, 21.06], [-2.38, 3.37, 21.06], [-2.38, 1.68, 23.44], [-2.38, 5.05, 23.44], [-4.76, 0.0, 23.44], [-4.81, 5.06, 25.87], [-4.72, 1.67, 25.87], [-2.38, 3.34, 25.8], [-1.96, 2.11, 28.58], [-2.44, 5.28, 27.89], [-4.77, 6.73, 28.43], [-9.53, 4.91, 6.92], [-9.53, 1.83, 6.92], [-7.14, 3.37, 6.64], [-7.15, 1.73, 9.1], [-7.14, 5.0, 9.1], [-0.0, 0.0, 9.13], [0.0, 5.05, 11.53], [0.0, 1.68, 11.53], [-7.15, 3.37, 11.53], [-7.15, 1.68, 13.91], [-7.15, 5.05, 13.91], [0.0, 0.0, 13.91], [0.0, 5.05, 16.29], [0.0, 1.68, 16.29], [-7.15, 3.37, 16.29], [-7.15, 1.68, 18.67], [-7.15, 5.05, 18.67], [0.0, 0.0, 18.67], [0.0, 5.05, 21.06], [0.0, 1.68, 21.06], [-7.15, 3.37, 21.06], [-7.15, 1.68, 23.44], [-7.15, 5.05, 23.44], [0.0, 0.0, 23.44], [-9.5, 5.05, 25.8], [-0.03, 1.68, 25.8], [-7.14, 3.39, 25.8], [-7.09, 1.46, 27.89], [-7.56, 4.62, 28.58], [-9.53, 6.73, 28.25], [-6.69, 2.12, 44.58], [-2.83, 4.6, 44.58], [-9.52, 6.72, 44.66], [-7.52, 6.25, 44.16], [-2.0, 0.47, 44.15], [-4.76, 6.73, 43.85], [-9.11, 1.63, 43.36], [-0.41, 5.09, 43.36], [-5.97, 5.0, 43.52], [-3.54, 1.73, 43.53], [-4.76, 3.36, 42.91], [-2.01, 2.81, 42.48], [-7.51, 3.9, 42.48], [-2.93, 5.39, 42.14], [-6.6, 1.32, 42.14], [-9.52, 3.36, 42.14], [-1.2, 0.36, 41.4], [-8.32, 6.35, 41.39], [-3.94, 1.13, 41.28], [-5.59, 5.59, 41.27], [-0.8, 4.5, 40.42], [-8.72, 2.22, 40.42], [-3.57, 3.74, 40.28], [-5.95, 2.98, 40.28], [-1.85, 2.04, 39.54], [-7.67, 4.68, 39.54], [-4.76, 6.73, 39.61], [-2.75, 6.2, 39.21], [-6.78, 0.52, 39.2], [-9.53, 6.73, 38.78], [-4.34, 1.68, 38.3], [-5.19, 5.05, 38.3], [-1.2, 5.05, 38.3], [-8.33, 1.68, 38.3], [-0.0, 3.36, 37.82], [-6.78, 2.83, 37.39], [-2.75, 3.89, 37.39], [-7.68, 5.41, 37.04], [-1.85, 1.32, 37.04], [-4.76, 3.36, 36.99], [-5.95, 0.37, 36.3], [-3.57, 6.35, 36.3], [-8.71, 1.14, 36.15], [-0.81, 5.59, 36.15], [-5.58, 4.51, 35.31], [-3.94, 2.22, 35.31], [-8.33, 3.74, 35.17], [-1.19, 2.98, 35.17], [-6.6, 2.04, 34.43], [-2.92, 4.68, 34.42], [-9.53, 6.73, 34.49], [-7.51, 6.21, 34.07], [-2.01, 0.52, 34.06], [-4.76, 6.73, 33.67], [-9.11, 1.7, 33.19], [-0.42, 5.03, 33.19], [-5.95, 5.04, 33.16], [-3.58, 1.68, 33.16], [-4.76, 3.36, 32.64], [-2.01, 2.8, 32.25], [-7.52, 3.92, 32.25], [-2.92, 5.41, 31.91], [-6.61, 1.31, 31.91], [-9.53, 3.36, 31.83], [-1.21, 0.39, 31.17], [-8.32, 6.34, 31.18], [-3.92, 1.08, 31.07], [-5.61, 5.64, 31.07], [-0.71, 4.52, 30.22], [-8.82, 2.2, 30.22], [-3.51, 3.78, 30.09], [-6.02, 2.94, 30.09]], "largest_force_eV_per_A": 0.017}, "notes_on_the_results": {"warnings": ["r²SCAN all but closes Mg₂Sn's gap, so its edges are less sure.", "The Fermi level has reached r²SCAN's own valence band, whose carriers hold it back, so the barriers are less sure. The edges are read just behind the relaxed atoms.", "A negative barrier's size isn't reliable, since the edges were corrected after the charge had settled, and the k-mesh misses the band's extremum. It means that there is little or no barrier, and that the other is about the gap."]}, "run_times": ["structure search with the learned potential PET-MAD and D3 (132 atoms): 283 s on 16 vCPUs (AMD EPYC).", "r²SCAN+rVV10 potentials and edges of a bulk crystal in our DFT code (3 atoms): 4 s on 16 vCPUs (AMD EPYC).", "HSE06 band edges of a bulk crystal in our DFT code (3 atoms): 6 s on 16 vCPUs (AMD EPYC).", "r²SCAN+rVV10 relaxation of a slab in our DFT code, 7 runs (60 to 132 atoms): 49 to 489 s each on 16 vCPUs (AMD EPYC, Intel Xeon).", "r²SCAN+rVV10 single point of a slab in our DFT code, 7 runs (60 to 132 atoms): 81 to 677 s each on 16 vCPUs (AMD EPYC, Intel Xeon)."]}